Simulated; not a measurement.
{"reaction": "MoBr4 + CH3OH → Mo(CH3O)Br3 + HBr", "what": "Protolysis in the gas: the CH3O of CH3OH takes the place of Br on Mo, and that leaves with its H.", "about": "One reaction of two uncharged molecules in the gas. The first is a precursor for atomic layer or chemical vapour deposition, a fragment of one or the product of its earlier exchanges, and the other a co-reactant, etchant, by-product or radical that it may meet. Such reactions run where doses overlap, and are only analogues of those on a surface. The reaction was listed by rule, so the same pair may react faster in another way, and its molecules may never have been made. Each is taken as a monomer, though some, such as BH3 and many of Al's, dimerise. Formulas show which atoms are joined, and no multiple bonds.", "method": {"program": "PySCF 2.15.1, in Gaussian basis sets with density fitting. Elements beyond Kr have scalar-relativistic core potentials, and lighter ones no relativity.", "search": "The learned potential OrbMol-v2 searched each molecule's shapes, conformers and spins. It sought the path from random guesses with the bonds half made, and by drawing the free molecules together, and followed each saddle down on both sides. Isomers of one complex are taken to interconvert freely.", "structures": "The lowest few forms of each molecule and the lowest path's saddles were relaxed in ωB97X-D3(BJ), in def2-TZVP with def2-SVP on C and H. So were that path's intermediates, and the reactants' complex and the deepest one where the potential binds them by over 34 kJ/mol, in one whole spin. That functional also gave the harmonic vibrations (by finite differences), the dipoles, the Mayer bond orders and the Hirshfeld charges, whose free atoms are spherical, spin-restricted Hartree–Fock ones.", "energies": "Single points on those structures in def2-TZVPD, with no counterpoise correction. ωB97M-V is the main method, and each molecule has the spin that is lowest in it. Open shells are unrestricted, and so is a singlet saddle, pair's complex or molecule with a partly filled d shell, where ωB97X-D3(BJ) finds that lower. Those states were tested for stability only in that functional, from which the others start. The d⁰ molecules of Cr, Ru and Os were tested too, unless a doubt says otherwise, but are taken as open shells only where all four functionals prefer that by 8 kJ/mol or more, since exact exchange favours it. Other singlet molecules are restricted and untested. r²SCAN has no exact exchange, and usually puts barriers too low. Spin–orbit coupling is left out, but for the levels of free O, OH and halogen atoms, which are from separate first-order PBE0 runs in our DFT code.", "CCSD(T)": "On restricted Hartree–Fock orbitals with a frozen core, in def2-TZVPP, plus MP2's change on going to def2-QZVPP. It isn't extrapolated to a complete basis. Transition metals' outer s and p shells, and the d shells of Ga to Br and In to I, are correlated in these valence bases with no counterpoise correction, which overbinds their saddles and complexes (by up to 26 kJ/mol, or 39%, in a few tests in MP2).", "thermal_terms": "Ideal gases at 1 bar, of rigid rotors with unscaled harmonic vibrations, each in one conformer. The entropy of modes under about 100 cm⁻¹ is damped by Grimme's formula. All the methods share these terms.", "rates": "Transition-state theory from the free reactants over each saddle, with Eckart's tunnelling. That is in series with their meeting, as hard spheres 5 Å across, and with the products' parting, by detailed balance with such a meeting (or for a single product, with its falling apart at kT/h). They're forward rates, in the limit of high pressure, with any complex in a steady state. An error of 10 kJ/mol changes one eightfold at 300 °C. The shared entropies' error can be tenfold too, and isn't in the spread."}, "known_errors": ["Against measurements on small molecules, ωB97M-V missed three of our five marks. Its reaction enthalpies are off by 7 kJ/mol on average (8%) in 27 cases with no transition metal, which passed, and by 20 (24%) in 14 with one, which missed. Its 16 rates of abstraction are off threefold on average, which passed. Its 12 other rates are off twentyfold, and their changes between like cases by 106%, which missed. The worst are its only two of transition metals: Ti(NMe2)4 with NH3 is ten million times too slow, for no known reason, and Fe(CO)4 with H2, which changes spin, 20,000 times too fast. Its 20 activation energies are off by 7 kJ/mol (42%), which missed. In that order CCSD(T), which lacks that Ti case, is off by 6%, 16%, elevenfold, eightfold and 21%. Four more cases have no calculated rate. Nearly all the rates are of silanes and germanes, and none is of Mo, W, Ru, Rh or Ir, nor of an exchange between centres, a silylation, an addition to an oxo or a transfer of O.", "In 47 random cases with a rate, most of them small, a separate search from other random starts gave one over ten times higher in 1 (2%), by 300,000 times, and over ten times lower in 2.", "DFT refines only the potential's lowest saddle for a stage, unless that fails. "], "molecules": {"MoBr4": {"spin": "triplet", "other_spins_over_it_kJ_mol": {"singlet, as one determinant that mixes spins (⟨S²⟩ is 1.00 in ωB97M-V), so the pure spin's gap can be twice this": {"ωB97M-V": 33.7, "PW6B95-D3(BJ)": 31.6, "PBE0-D3(BJ)": 34.6, "r²SCAN-D4": 41.5}}, "reacting_bonds": ["Mo–Br 2.36 Å, order 1.17"], "charges_e": ["Mo +0.49"], "dipole_D": 0.0, "symmetry_number": 12}, "CH3OH": {"spin": "singlet", "reacting_bonds": ["H–O 0.96 Å, order 0.98"], "dipole_D": 1.78, "symmetry_number": 1}, "Mo(CH3O)Br3": {"spin": "triplet", "other_spins_over_it_kJ_mol": {"singlet, as one determinant that mixes spins (⟨S²⟩ is 0.99 in ωB97M-V), so the pure spin's gap can be twice this": {"ωB97M-V": 34.2, "PW6B95-D3(BJ)": 31.6, "PBE0-D3(BJ)": 33.6, "r²SCAN-D4": 38.7}}, "reacting_bonds": ["Mo–O 1.82 Å, order 1.07"], "charges_e": ["Mo +0.59"], "dipole_D": 3.4, "symmetry_number": 1}, "HBr": {"spin": "singlet", "reacting_bonds": ["H–Br 1.42 Å, order 0.99"], "dipole_D": 0.95, "symmetry_number": 1}}, "reaction_enthalpy_at_298_K_kJ_mol": {"ωB97M-V": 13.3, "PW6B95-D3(BJ)": 25.5, "PBE0-D3(BJ)": 25.3, "r²SCAN-D4": 20.1, "CCSD(T)": 19.8, "range": "12.2 kJ/mol, 59% of their mean size", "signs": "agree"}, "of_which_zero_point_kJ_mol": -11.4, "reaction_entropy_at_298_K_J_mol_K": 12.1, "ωB97M-V_reaction_free_energy_at_1_bar_kJ_mol": {"100 °C": 9.1, "200 °C": 8.1, "300 °C": 7.0, "400 °C": 5.9}, "paths": [{"whole_spin": "triplet", "tries": 216, "path": "The lowest found. A lower one may exist.", "stages": [{"saddle_between": "the reactants' complex and the products' complex, by descents in DFT", "imaginary_mode_cm-1": "708i", "enthalpy_over_the_free_reactants_at_298_K_kJ_mol": {"ωB97M-V": 5.0, "PW6B95-D3(BJ)": 14.6, "PBE0-D3(BJ)": 6.9, "r²SCAN-D4": 2.5, "range": "12.1 kJ/mol, of values near zero", "signs": "agree"}, "of_which_zero_point_kJ_mol": -10.4, "entropy_at_298_K_J_mol_K": -155.2, "parting": ["Mo–Br 2.74 Å, order 0.53", "H–O 1.39 Å, order 0.21"], "forming": ["Mo–O 1.92 Å, order 0.78", "H–Br 1.57 Å, order 0.68"], "charge_on_the_first_reactants_atoms_e": -0.06, "spin_on_them": 1.95, "structure_Å": "Mo 0.00 0.00 0.00; Br 0.58 -0.83 2.15; Br 0.10 -1.54 -1.80; Br -2.65 -0.56 0.42; Br 2.11 1.09 -0.45; C -0.70 2.97 -0.46; H -0.22 3.03 -1.45; H -1.63 3.55 -0.45; H -0.01 3.35 0.31; O -1.04 1.60 -0.17; H -2.22 0.92 0.10"}], "lowest_complexes_found": [{"what": "the reactants' complex", "enthalpy_over_the_free_reactants_at_298_K_kJ_mol": {"ωB97M-V": -73.2, "PW6B95-D3(BJ)": -64.5, "PBE0-D3(BJ)": -64.7, "r²SCAN-D4": -63.6, "range": "9.6 kJ/mol, 14% of their mean size", "signs": "agree"}, "entropy_at_298_K_J_mol_K": -143.1, "parting": ["Mo–Br 2.40 Å, order 1.06", "H–O 0.97 Å, order 0.94"], "forming": ["Mo–O 2.26 Å, order 0.28", "H–Br 2.73 Å, order 0.00"], "charge_on_the_first_reactants_atoms_e": -0.18, "spin_on_them": 1.96}]}], "rates": {"°C": [100, 200, 300, 400], "log10_rate_constant_cm3_per_molecule_and_s": {"ωB97M-V": [-15.2, -14.9, -14.6, -14.4], "PW6B95-D3(BJ)": [-16.6, -16.0, -15.5, -15.2], "PBE0-D3(BJ)": [-15.5, -15.1, -14.8, -14.6], "r²SCAN-D4": [-14.9, -14.6, -14.4, -14.2], "range": [1.7, 1.4, 1.1, 1.0]}, "ωB97M-V_log10_chance_per_collision": [-5.9, -5.6, -5.3, -5.2], "ωB97M-V_limited_at_300_°C_by": "a saddle", "ωB97M-V_tunnelling_factor_at_the_highest_saddle": [1.0, 1.0, 1.0, 1.0]}, "run_times": ["search over shapes, conformers and spins, with the learned potential OrbMol-v2, 4 runs (2 to 9 atoms): 12 to 36 s each on 4 vCPUs (AMD EPYC).", "ωB97X-D3(BJ) relaxations and vibrations, and single points in four functionals, in PySCF (5 atoms): 6,673 s on 16 vCPUs (Intel Xeon).", "ωB97X-D3(BJ) relaxations and vibrations, and single points in four functionals, in PySCF, 2 runs (2 to 6 atoms): 10 to 31 s each on 4 vCPUs (AMD EPYC).", "ωB97X-D3(BJ) relaxations and vibrations, and single points in four functionals, in PySCF (9 atoms): 3,992 s on 8 vCPUs (AMD EPYC).", "search for a reaction's path, with the learned potential OrbMol-v2, 2 runs (11 atoms): 250 to 350 s each on 16 vCPUs (AMD EPYC).", "ωB97X-D3(BJ) saddle search and vibrations, and single points in four functionals, in PySCF (11 atoms): 4,501 s on 16 vCPUs (AMD EPYC).", "ωB97X-D3(BJ) relaxation of a complex, its vibrations, and single points in four functionals, in PySCF (11 atoms): 2,301 s on 16 vCPUs (AMD EPYC).", "CCSD(T) in a triple-zeta basis, and MP2 in that and a quadruple-zeta one, in PySCF, 2 runs (5 to 9 atoms): 3,244 to 10,142 s each on 32 vCPUs (AMD EPYC, Intel Xeon).", "CCSD(T) in a triple-zeta basis, and MP2 in that and a quadruple-zeta one, in PySCF, 2 runs (2 to 6 atoms): 6 to 21 s each on 4 vCPUs (AMD EPYC)."]}